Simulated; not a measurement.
{"series": "Selective deposition: SiH₃(NiPr₂) [(diisopropylamino)silane] on a layer of each inhibitor on bare Cu(111)", "what_changes": "the inhibitor", "about": "These values are gathered from the members' own records, and the series may have further members that aren't given here. A pair of members is compared in the methods that have both. The methods disagree on it if two put it in opposite orders, each by more than any stated margin, and it's otherwise too close to tell if one is within that margin. Signs are counted likewise. A percentage is null where the mean size is within the margin. Agreement between methods doesn't show that they're right.", "quantities": [{"quantity": "the whole precursor's adsorption energy on the full layer, in eV", "methods_and_checks": ["Plane-wave PAW DFT on slabs in the DFT code. Learned potentials proposed the structures, r²SCAN+rVV10 converged them, and any other method is a single point on those. Energies have no zero-point terms. Each member has the fastest of its searched reactions, by transition-state theory at 250 °C and 10 Pa, so the sort can change along the series. A product can fall back until its by-product leaves, or until a further step uses it up, which is assumed to take a second. An H atom that splits off an arriving molecule on a metal is assumed not to return. The layer is one packing in a small periodic cell, on an ideal slab, and a missing molecule repeats in every cell. A real layer has a range of gaps, and boundaries and dirt, and can spread aside to make room. A co-reactant can also change it, as by hydrolysing a silane's remaining ligands. So these numbers don't say whether a real film grows. No barrier in a layer has been checked against a measurement. Forty cases on layers were searched again, from another seed and with twice the effort. In r²SCAN+rVV10, 76 bound states moved by 0.06 eV on average (5% of the binding), and three were lower by 0.2 to 0.9 eV. 126 reactions' tops moved by 0.15 eV (13% of their mean distance from the gas's level): 12 were lower by 0.2 to 1.3 eV, and 14 higher by 0.2 to 1.0. So the fastest rate at 250 °C moved over a hundredfold on 17 of 75 faces. Both searches share their potentials and their rules for sites, and can miss the same path. These are calculated steps on ideal slabs, and no forecast of whether or where a film grows, even where the methods agree. A rule that we built on such steps called 22 of 50 published cases of selective deposition rightly (44%), where always saying “no selectivity” gets 25."], "members": [{"member": "BuSH [butanethiol]", "r²SCAN+rVV10": -0.36, "rev-vdW-DF2": -0.35, "optB88-vdW": -0.54}]}, {"quantity": "the energy of the fastest reaction's top on the full layer, from the reactants, in eV"}, {"quantity": "the whole precursor's adsorption energy on the layer with one molecule missing, in eV", "methods_and_checks": ["Plane-wave PAW DFT on slabs in the DFT code. Learned potentials proposed the structures, r²SCAN+rVV10 converged them, and any other method is a single point on those. Energies have no zero-point terms. Each member has the fastest of its searched reactions, by transition-state theory at 250 °C and 10 Pa, so the sort can change along the series. A product can fall back until its by-product leaves, or until a further step uses it up, which is assumed to take a second. An H atom that splits off an arriving molecule on a metal is assumed not to return. The layer is one packing in a small periodic cell, on an ideal slab, and a missing molecule repeats in every cell. A real layer has a range of gaps, and boundaries and dirt, and can spread aside to make room. A co-reactant can also change it, as by hydrolysing a silane's remaining ligands. So these numbers don't say whether a real film grows. No barrier in a layer has been checked against a measurement. Forty cases on layers were searched again, from another seed and with twice the effort. In r²SCAN+rVV10, 76 bound states moved by 0.06 eV on average (5% of the binding), and three were lower by 0.2 to 0.9 eV. 126 reactions' tops moved by 0.15 eV (13% of their mean distance from the gas's level): 12 were lower by 0.2 to 1.3 eV, and 14 higher by 0.2 to 1.0. So the fastest rate at 250 °C moved over a hundredfold on 17 of 75 faces. Both searches share their potentials and their rules for sites, and can miss the same path. These are calculated steps on ideal slabs, and no forecast of whether or where a film grows, even where the methods agree. A rule that we built on such steps called 22 of 50 published cases of selective deposition rightly (44%), where always saying “no selectivity” gets 25."], "members": [{"member": "BuSH [butanethiol]", "r²SCAN+rVV10": -0.54, "rev-vdW-DF2": -0.47, "optB88-vdW": -0.75}]}, {"quantity": "the energy of the fastest reaction's top on the layer with one molecule missing, from the reactants, in eV"}]}